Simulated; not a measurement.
{"title": "Ordered monolayers of R–COOH (R = octyl) on bare GaN(10-10)", "method": "Plane-wave PAW DFT in VASP 6.6.1, at 0 K with no vibrations. rev-vdW-DF2 relaxed the structures, and r²SCAN+rVV10, optB88-vdW and BEEF-vdW are single points on those. The three vdW-DFs use VASP's recommended PAW datasets at 500 eV, and r²SCAN+rVV10 harder ones at 600 eV. The single points have real-space projectors, a dipole correction and on a metal a finer mesh of k-points than the relaxations. Smearing is Gaussian, of 0.15 eV on a metal and otherwise 0.03, and energies are extrapolated to none. At each density, rigid molecules with extended chains were packed from random starts, the learned potential PET-MAD-S with D3 relaxed and varied the best of those, and DFT relaxed the lowest few. The free molecule is the lowest of up to four conformers, with its chain extended. A second search on the potential began from the lowest arrangements of the heads and their protons that it had found with ethyl tails.", "known_errors": "This kind of calculation missed our marks against measured monolayers, each of which was compared at its measured density, or else at the one with the lowest energy per molecule. For 33 layers the change of work function was off by 0.5 to 0.6 eV (69 to 87%, by the functional), mostly too negative, which is about as poor as guessing one value. Only 8 of those were measured from a clean face, and there rev-vdW-DF2 was off by 0.4 eV (56%). The tilts of 22 were off by 23° (109%), mostly too large. The thicknesses of 13 were off by 18%, and the densities of 18 by 19%, both mostly too small. The energies are unchecked. A second, harder search of 55 random layers found a packing over 0.1 eV lower for 3 of them, by up to 0.3 eV (16%). It moved their changes of work function, which depend strongly on the packing, by about 0.14 eV (12%) on average, and by up to 1.6 eV. Finer k-points moved 16 layers' energies by at most 0.02 eV (0.3% on average). The layer is a perfect crystal with at most three molecules in its cell, on a flat face. So small a cell can space the heads unevenly, which overstates a layer's crowding. A real layer has disordered chains, domains and pinholes, and may rebuild the face, as thiolates do on Cu, Ag and Au by binding adatoms. The search started from the stated form of the head, with acidic protons free to move, so another form may be lower. No barrier to forming the layer, or to its falling apart, was calculated. The energies leave out the entropy that a gas loses on binding, and any solvent, so they don't by themselves say which density forms. ", "face": {"name": "bare GaN(10-10)", "made": "The slab was cut from the bulk crystal, with 4 bilayers and a bare, relaxed back. The lowest 2 are held. It keeps the lattice constants of r²SCAN+rVV10, and was relaxed again in each layer's own cell."}, "molecule": {"formula": "C₉H₁₈O₂", "smiles": "OC(=O)CCCCCCCC", "R": "octyl"}, "equation": "R–COOH → RCOO* + H*", "notation": "* marks what is on the face, and a negative energy is downhill from the clean face and the gas. The H* is on one of the face's anions. A tilt is from the face's normal, and the thickness runs from the clean face's highest atom to each molecule's highest, both other than H, and is averaged over the cell's molecules. The change of work function is that of the vacuum level over the face, against that under the slab. It leaves out band bending.", "layers": [{"molecules_per_nm²": 4.06, "area_per_molecule_Å²": 24.7, "molecules_in_the_cell": 2, "k_points": "2×3", "energy_of_the_equation_per_molecule_eV": {"rev-vdW-DF2": -3.64, "r²SCAN+rVV10": -3.9, "optB88-vdW": -4.04, "BEEF-vdW": -3.39}, "energy_per_area_in_rev-vdW-DF2_eV_per_nm²": -14.8, "change_of_work_function_eV": {"rev-vdW-DF2": -0.88, "r²SCAN+rVV10": -0.83, "optB88-vdW": -0.87, "BEEF-vdW": -0.75}, "tilt_of_each_tail_degrees": [47, 39], "thickness_Å": 10.0, "gauche_bonds_within_the_cell's_tails": 0, "each_molecule's_bonds_to_the_face_Å": ["O–Ga 1.97, O–Ga 1.99", "O–Ga 1.90"], "packings_relaxed_with_the_potential": 478, "DFT's_other_packings_above_it_eV_per_molecule": [0.0, 0.12]}, {"molecules_per_nm²": 3.04, "area_per_molecule_Å²": 32.9, "molecules_in_the_cell": 1, "k_points": "3×3", "energy_of_the_equation_per_molecule_eV": {"rev-vdW-DF2": -3.98, "r²SCAN+rVV10": -4.27, "optB88-vdW": -4.36, "BEEF-vdW": -3.71}, "energy_per_area_in_rev-vdW-DF2_eV_per_nm²": -12.1, "change_of_work_function_eV": {"rev-vdW-DF2": -1.27, "r²SCAN+rVV10": -1.25, "optB88-vdW": -1.26, "BEEF-vdW": -1.17}, "tilt_of_each_tail_degrees": [55], "thickness_Å": 8.1, "gauche_bonds_within_the_cell's_tails": 0, "each_molecule's_bonds_to_the_face_Å": ["O–Ga 1.95, O–Ga 2.04"], "packings_relaxed_with_the_potential": 222, "DFT's_other_packings_above_it_eV_per_molecule": [0.02, 0.06]}, {"molecules_per_nm²": 2.43, "area_per_molecule_Å²": 41.1, "molecules_in_the_cell": 2, "k_points": "1×3", "energy_of_the_equation_per_molecule_eV": {"rev-vdW-DF2": -3.94, "r²SCAN+rVV10": -4.27, "optB88-vdW": -4.32, "BEEF-vdW": -3.63}, "energy_per_area_in_rev-vdW-DF2_eV_per_nm²": -9.6, "change_of_work_function_eV": {"rev-vdW-DF2": -1.18, "r²SCAN+rVV10": -1.16, "optB88-vdW": -1.17, "BEEF-vdW": -1.1}, "tilt_of_each_tail_degrees": [57, 84], "thickness_Å": 6.4, "gauche_bonds_within_the_cell's_tails": 0, "each_molecule's_bonds_to_the_face_Å": ["O–Ga 1.95, O–Ga 2.05", "O–Ga 1.97, O–Ga 2.00"], "packings_relaxed_with_the_potential": 477, "DFT's_other_packings_above_it_eV_per_molecule": [0.04, 0.04]}], "between_the_densities": {"molecules_per_nm²_with_the_lowest_energy_per_molecule": {"rev-vdW-DF2": 3.04, "r²SCAN+rVV10": 3.04, "optB88-vdW": 3.04, "BEEF-vdW": 3.04}, "one_density_is_within_0.05_eV_of_the_lowest_in_every_method": true, "energy_of_each_added_molecule_eV": {"from 2.43 to 3.04 per nm²": {"rev-vdW-DF2": -4.1, "r²SCAN+rVV10": -4.3, "optB88-vdW": -4.5, "BEEF-vdW": -4.1}, "from 3.04 to 4.06 per nm²": {"rev-vdW-DF2": -2.6, "r²SCAN+rVV10": -2.8, "optB88-vdW": -3.1, "BEEF-vdW": -2.4}}, "note": "An added molecule's energy is a small difference between two layers, which magnifies their errors several times."}, "structure_of_one_layer": {"molecules_per_nm²": 4.06, "cell_Å": [[8.376, 4.547, 0.0], [-2.469, 4.547, 0.0], [0.0, 0.0, 42.0]], "atoms_Å": ["Ga 4.11 2.42 1.25 held", "N 3.26 3.99 1.00 held", "Ga 4.36 5.29 1.80 held", "N 3.43 7.00 1.88 held", "Ga 5.57 3.05 3.78 held", "N 4.65 4.75 3.73 held", "Ga 5.75 6.06 4.62 held", "N 4.81 7.78 4.65 held", "Ga 4.52 8.35 6.52", "N 6.04 5.51 6.51", "Ga -1.24 2.28 7.44", "N -2.18 3.99 7.45", "Ga -2.41 4.59 9.34", "N -0.93 1.72 9.32", "Ga 0.14 3.13 10.13", "N -0.76 4.76 10.21", "Ga 6.90 3.93 1.25 held", "N 6.05 5.51 1.00 held", "Ga -1.23 2.26 1.80 held", "N -2.16 3.97 1.88 held", "Ga -0.01 0.02 3.78 held", "N -0.94 1.72 3.73 held", "Ga 0.16 3.03 4.62 held", "N -0.77 4.75 4.65 held", "Ga -1.08 5.30 6.52", "N 0.45 2.47 6.49", "Ga 1.55 3.79 7.38", "N 0.64 5.51 7.41", "Ga 0.27 6.03 9.29", "N 1.86 3.22 9.21", "Ga 2.91 4.51 10.15", "N 2.04 6.23 10.18", "Ga 1.32 0.90 1.25 held", "N 0.46 2.48 1.00 held", "Ga 1.56 3.78 1.80 held", "N 0.64 5.49 1.88 held", "Ga 2.78 1.54 3.78 held", "N 1.86 3.24 3.73 held", "Ga 2.95 4.55 4.62 held", "N 2.02 6.26 4.65 held", "Ga 1.72 6.83 6.51", "N 3.26 4.00 6.49", "Ga 4.35 5.30 7.43", "N 3.42 7.02 7.45", "Ga 3.12 7.59 9.29", "N 4.64 4.74 9.33", "Ga 5.75 6.08 10.21", "N 4.83 7.78 10.18", "O 2.91 3.61 11.90", "C 1.97 2.88 12.42", "O 0.79 2.76 11.97", "C 2.33 2.17 13.70", "C 1.59 0.86 13.96", "C 1.99 0.30 15.32", "C 1.38 -1.06 15.68", "C 1.78 -1.50 17.09", "C 1.22 -2.86 17.51", "C 1.61 -3.24 18.95", "C 1.10 -4.62 19.36", "H 3.42 2.03 13.72", "H 2.10 2.89 14.52", "H 0.50 1.03 13.91", "H 1.83 0.14 13.15", "H 1.72 1.03 16.11", "H 3.10 0.21 15.37", "H 1.69 -1.81 14.93", "H 0.27 -1.00 15.61", "H 2.89 -1.53 17.15", "H 1.46 -0.73 17.81", "H 0.12 -2.85 17.42", "H 1.58 -3.64 16.82", "H 2.71 -3.20 19.05", "H 1.22 -2.47 19.64", "H 1.49 -5.40 18.69", "H 0.00 -4.67 19.33", "H 1.42 -4.87 20.39", "O 6.17 5.42 11.94", "C 5.26 5.49 12.90", "O 4.20 6.13 12.79", "C 5.65 4.66 14.10", "C 4.63 4.57 15.23", "C 4.96 3.37 16.13", "C 4.00 3.14 17.29", "C 4.35 1.88 18.08", "C 3.39 1.58 19.24", "C 3.73 0.30 19.99", "C 2.74 -0.02 21.11", "H 5.88 3.65 13.71", "H 6.62 5.05 14.47", "H 4.61 5.51 15.82", "H 3.62 4.46 14.80", "H 5.99 3.49 16.53", "H 4.99 2.46 15.50", "H 2.96 3.06 16.91", "H 3.99 4.02 17.97", "H 4.36 1.02 17.39", "H 5.38 1.97 18.47", "H 3.38 2.44 19.94", "H 2.36 1.50 18.84", "H 3.77 -0.54 19.28", "H 4.75 0.39 20.41", "H 1.72 -0.13 20.70", "H 2.71 0.79 21.86", "H 3.00 -0.96 21.63", "H 4.65 8.07 11.15", "H 1.89 6.53 11.15"]}, "run_times": ["rev-vdW-DF2 relaxation of a molecule in VASP, with the learned potential PET-MAD-S choosing the steps, 2 runs (29 atoms): 282 to 550 s each on 32 vCPUs (AMD EPYC, Intel Xeon).", "single points of a molecule in VASP, in rev-vdW-DF2, optB88-vdW, BEEF-vdW (29 atoms): 417 s on 32 vCPUs (AMD EPYC).", "single points of a molecule in VASP, in r²SCAN+rVV10 (29 atoms): 352 s on 32 vCPUs (AMD EPYC).", "search over packings with the learned potential PET-MAD-S and D3, 12 runs (70 to 138 atoms): 667 to 1,358 s each on 32 vCPUs (AMD EPYC, Intel Xeon).", "rev-vdW-DF2 relaxation in VASP, with the learned potential PET-MAD-S choosing the steps, 12 runs (61 to 138 atoms): 313 to 1,440 s each on 32 vCPUs (AMD EPYC, Intel Xeon).", "rev-vdW-DF2 relaxation in VASP, with the learned potential PET-MAD-S choosing the steps, 6 runs (32 to 48 atoms): 454 to 1,016 s each on 16 vCPUs (AMD EPYC).", "single points in VASP, in rev-vdW-DF2, optB88-vdW, BEEF-vdW, 4 runs (61 to 138 atoms): 695 to 2,259 s each on 32 vCPUs (AMD EPYC).", "single points in VASP, in r²SCAN+rVV10, 6 runs (32 to 138 atoms): 964 to 5,762 s each on 32 vCPUs (AMD EPYC, Intel Xeon).", "single points in VASP, in rev-vdW-DF2, with spin, 3 runs (61 to 138 atoms): 367 to 1,541 s each on 32 vCPUs (AMD EPYC).", "single points in VASP, in rev-vdW-DF2, optB88-vdW, BEEF-vdW, 2 runs (32 to 48 atoms): 1,254 to 1,354 s each on 16 vCPUs (AMD EPYC).", "search over packings with the learned potential PET-MAD-S and D3, 6 runs (43 to 61 atoms): 148 to 412 s each on 16 vCPUs (AMD EPYC, Intel Xeon)."]}